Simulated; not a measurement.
{"series": "Adsorption of substituted benzenes on Mo(110), with half a layer of O in threefold hollows (2×1)", "what_changes": "the substituent", "about": "These values are gathered from the members' own records, and the series may have further members that aren't given here. A pair of members is compared in the methods that have both. The methods disagree on it if two put it in opposite orders, each by more than any stated margin, and it's otherwise too close to tell if one is within that margin. Signs are counted likewise. A percentage is null where the mean size is within the margin. Agreement between methods doesn't show that they're right.", "quantities": [{"quantity": "adsorption energy, in eV", "methods_and_checks": ["Plane-wave PAW DFT, with one adsorbate in a periodic slab's cell. A learned potential proposed the poses, r²SCAN+rVV10 relaxed the best, and the other functionals took its lowest structure, which they relaxed again on metals and left as it was elsewhere, so another form may be lower in them. Each value is for the lowest structure found in which the adsorbate stays whole, counted from the clean slab and the free adsorbate, and is negative for binding. A member that reacted in every start, or in effect in its lowest structure, is missing. Reactions weren't searched for and no barrier was calculated, so a member with no remark on a lower product may be only metastable too. Members can also differ in their cell, as each one's coverage shows, and unlike surfaces in their slab's thickness and in how fully they're ended."], "members": [{"member": "C6H6", "note": "0.9 per nm²; no bond to the surface; its class is unchecked against measurements", "r²SCAN+rVV10": -0.75, "rev-vdW-DF2": -0.61, "vdW-DF2": -0.55}, {"member": "aniline", "note": "0.9 per nm²; N bonded to the surface's Mo at 2.40 Å; its class is unchecked against measurements", "r²SCAN+rVV10": -1.38, "rev-vdW-DF2": -1.22, "vdW-DF2": -1.03}, {"member": "PhSH", "note": "0.9 per nm²; S bonded to the surface's Mo at 2.63 Å; its class is unchecked against measurements", "r²SCAN+rVV10": -1.39, "rev-vdW-DF2": -1.23, "vdW-DF2": -0.93}, {"member": "benzaldehyde", "note": "0.9 per nm²; O bonded to the surface's Mo at 2.10 Å; its class is unchecked against measurements", "r²SCAN+rVV10": -1.75, "rev-vdW-DF2": -1.49, "vdW-DF2": -0.87}], "agreement": {"margin": 0.05, "all methods": {"on_each_member's_sign": {"agree": 4, "disagree": 0}, "on_each_pair's_order": {"agree": 3, "disagree": 2, "too_close_to_tell": 1}}, "rev-vdW-DF2 against r²SCAN+rVV10": {"on_each_member's_sign": {"agree": 4, "disagree": 0}, "on_each_pair's_order": {"agree": 5, "disagree": 0, "too_close_to_tell": 1}, "mean_difference": 0.18, "mean_absolute_difference_as_percent_of_the_mean_size": 13.7, "mean_absolute_difference_in_changes_between_members_as_percent_of_their_mean_size": 12.0}, "vdW-DF2 against r²SCAN+rVV10": {"on_each_member's_sign": {"agree": 4, "disagree": 0}, "on_each_pair's_order": {"agree": 3, "disagree": 2, "too_close_to_tell": 1}, "mean_difference": 0.472, "mean_absolute_difference_as_percent_of_the_mean_size": 35.9, "mean_absolute_difference_in_changes_between_members_as_percent_of_their_mean_size": 71.4}}}]}